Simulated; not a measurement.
{"material": "amorphous Si₆₁Al₃₉ oxide", "family": "silicate, aluminate and oxynitride glasses", "design": {"Al": 39, "Mg": 0, "Sr": 0, "La": 0, "Y": 0, "Sc": 0, "Ta": 0, "Ti": 0, "nitrogen": 0}, "nominal_atomic_percent": {"Si": 21.75, "Al": 13.9, "O": 64.35}, "method": "One small cell of this glass, which a learned potential quenched from the melt. r²SCAN in the DFT code relaxed the atoms without spin, in a cell whose volume the potential had set, and HSE06 was run on the result. A gap lies between a cell's highest filled and lowest empty levels at Γ, so tail and defect states count. The formation energy is from the elements' crystals and O₂ and N₂ molecules, with no correction. The quench is many orders of magnitude faster than any real melt's, and the glass has no hydrogen or pores, so a deposited film may be denser or lighter. This composition may crystallise or unmix when it is really melted.", "check_against_measurements": "None of these values has been checked against measurements.", "atoms_in_the_cell": {"Al": 10, "O": 49, "Si": 17}, "shows_crystalline_order": false, "formation_energy_ev_per_atom": -2.982, "r2scan_gap_ev": 4.734, "hse06_gap_ev": 5.866, "relaxation": {"converged": true, "steps": 4, "energy_change_ev": -0.069, "largest_force_left_ev_per_angstrom": 0.05}, "structure_from_the_learned_potential": {"cubic_cell_side_angstrom": 10.233, "positions_angstrom": {"Al": [[2.788, 0.996, 5.022], [7.807, 2.248, 3.004], [8.124, 7.504, 6.624], [2.304, 3.68, 4.878], [5.669, 9.495, 6.19], [5.229, 7.018, 7.984], [9.747, 8.214, 4.351], [7.69, 2.071, 0.338], [0.366, 8.067, 7.787], [0.702, 0.24, 9.378]], "O": [[3.096, 0.166, 3.582], [10.181, 4.436, 1.272], [9.818, 8.202, 6.186], [6.107, 6.566, 3.218], [6.162, 1.521, 10.075], [0.983, 7.578, 3.735], [8.522, 5.707, 2.732], [1.809, 9.179, 8.546], [1.674, 4.246, 3.408], [7.402, 9.2, 6.746], [6.297, 2.32, 3.844], [8.828, 7.414, 8.377], [3.934, 0.732, 1.127], [1.343, 2.08, 5.071], [7.762, 1.408, 7.361], [7.781, 3.445, 1.567], [2.381, 4.758, 6.17], [1.967, 4.296, 8.695], [1.895, 6.161, 1.665], [4.534, 8.609, 7.38], [5.015, 8.94, 2.413], [8.167, 8.53, 0.594], [5.38, 0.923, 5.879], [9.16, 2.509, 4.023], [7.688, 4.148, 7.523], [8.146, 5.832, 0.18], [9.463, 0.477, 5.635], [10.227, 10.077, 0.654], [2.514, 8.687, 1.741], [9.144, 9.192, 3.032], [2.796, 0.085, 6.47], [9.762, 2.862, 6.704], [8.803, 2.608, 9.358], [3.728, 2.544, 4.811], [8.204, 7.273, 4.778], [6.542, 6.348, 6.82], [3.561, 7.074, 3.55], [2.274, 3.564, 0.968], [1.5, 1.748, 9.322], [5.571, 3.656, 6.119], [6.339, 7.394, 9.257], [3.909, 5.963, 7.986], [3.941, 2.713, 9.523], [8.105, 0.929, 1.705], [5.497, 8.389, 4.925], [4.12, 0.258, 8.854], [1.344, 6.659, 7.744], [7.412, 4.871, 4.899], [9.706, 9.924, 8.155]], "Si": [[2.355, 3.076, 9.654], [3.626, 9.807, 2.199], [5.351, 2.351, 5.139], [7.857, 7.317, 9.761], [5.033, 7.763, 3.546], [6.742, 4.737, 6.367], [8.655, 4.872, 1.371], [8.628, 0.088, 6.989], [2.184, 7.384, 2.699], [4.59, 1.311, 9.977], [1.457, 4.6, 1.873], [8.539, 2.798, 7.793], [2.404, 5.458, 7.625], [8.95, 9.668, 1.523], [9.949, 2.016, 5.314], [7.499, 6.117, 3.879], [3.254, 9.638, 7.832]]}}, "structure_relaxed_by_dft": {"cubic_cell_side_angstrom": 10.233, "positions_angstrom": {"Al": [[2.797, 0.979, 5.005], [7.82, 2.251, 3.016], [8.142, 7.518, 6.628], [2.316, 3.679, 4.865], [5.651, 9.492, 6.188], [5.225, 7.002, 8.004], [9.761, 8.208, 4.349], [7.668, 2.096, 0.332], [0.394, 8.051, 7.783], [0.709, 0.238, 9.383]], "O": [[3.112, 0.135, 3.582], [10.169, 4.436, 1.29], [9.833, 8.195, 6.19], [6.112, 6.592, 3.203], [6.148, 1.522, 10.071], [0.993, 7.586, 3.736], [8.53, 5.734, 2.742], [1.801, 9.168, 8.545], [1.648, 4.238, 3.412], [7.405, 9.204, 6.747], [6.324, 2.306, 3.877], [8.836, 7.396, 8.373], [3.897, 0.739, 1.112], [1.349, 2.071, 5.083], [7.768, 1.43, 7.377], [7.762, 3.458, 1.582], [2.419, 4.751, 6.159], [1.942, 4.29, 8.685], [1.885, 6.155, 1.667], [4.525, 8.584, 7.371], [5.017, 8.946, 2.381], [8.186, 8.515, 0.602], [5.388, 0.927, 5.91], [9.175, 2.508, 4.034], [7.698, 4.168, 7.506], [8.15, 5.828, 0.179], [9.457, 0.484, 5.649], [0.015, 10.069, 0.668], [2.504, 8.684, 1.733], [9.135, 9.202, 3.043], [2.789, 0.064, 6.456], [9.769, 2.865, 6.714], [8.788, 2.652, 9.365], [3.74, 2.531, 4.798], [8.213, 7.265, 4.79], [6.544, 6.353, 6.816], [3.564, 7.091, 3.536], [2.263, 3.559, 0.965], [1.482, 1.752, 9.314], [5.567, 3.651, 6.144], [6.342, 7.397, 9.265], [3.925, 5.924, 8.012], [3.923, 2.717, 9.51], [8.108, 0.943, 1.686], [5.494, 8.416, 4.899], [4.121, 0.248, 8.845], [1.369, 6.65, 7.716], [7.38, 4.867, 4.881], [9.68, 9.924, 8.18]], "Si": [[2.342, 3.078, 9.652], [3.622, 9.794, 2.178], [5.355, 2.351, 5.157], [7.863, 7.313, 9.766], [5.031, 7.779, 3.517], [6.73, 4.744, 6.356], [8.651, 4.88, 1.384], [8.622, 0.103, 7.007], [2.185, 7.382, 2.688], [4.569, 1.318, 9.977], [1.451, 4.601, 1.875], [8.542, 2.818, 7.792], [2.42, 5.432, 7.623], [8.953, 9.671, 1.525], [9.962, 2.015, 5.325], [7.488, 6.128, 3.875], [3.246, 9.626, 7.826]]}}, "run_times": ["a learned potential's quench at 7 K/ps in LAMMPS, 4 melts to a run, 4 runs (401 atoms): 2,753 to 4,219 s each on 4 vCPUs (AMD EPYC, Intel Xeon).", "a learned potential's quench of 6 small cells in LAMMPS (84 atoms): 186 s on 4 vCPUs (Intel Xeon).", "r²SCAN relaxation, 6 runs (76 to 84 atoms): 15 to 30 s each on 16 vCPUs (AMD EPYC, Intel Xeon).", "r²SCAN single point, 6 runs (76 to 84 atoms): 5 to 10 s each on 16 vCPUs (AMD EPYC, Intel Xeon).", "HSE06 single point, 6 runs (76 to 84 atoms): 11 to 61 s each on 16 vCPUs (AMD EPYC, Intel Xeon)."]}